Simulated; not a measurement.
{"property": "local vibrational modes of a defect", "host": "4H-SiC", "formula": "SiC", "defect": "Mg on a site of Si paired with Si on a site of C", "symbol": "Mg_Si–Si_C", "charge": "0", "space_group_of_the_host": "P6_3mc", "series": ["Local modes of Mg on a site of Si paired with another defect, in 4H-SiC", "Local modes of Mg_Si–Si_C in 4H-SiC, by charge", "Local modes of Mg_Si–Si_C(0) across hosts"], "method": "Every value is calculated by DFT, and not measured, in the plane-wave PAW program VASP 6.6.1, and is in the meta-GGA r²SCAN unless it's under another method's name. The cell has 96 sites, on the lattice of r²SCAN in our DFT code, with one mean-value k-point, a cutoff of 500 eV and the PAW files C_GW_new, Mg and Si. Each run began with a rough one in PBEsol. The form and spin that it starts from were the lowest at this charge in HSE06, in a search of many sites, shapes and spins in our DFT code, on an earlier build, in which this charge is stable for some Fermi levels. That leaves out states whose carrier spreads into the host's bands. Such a search misses a lower form in about 4% of cases. r²SCAN relaxed that start, and moved the light atom (Mg#1) by ±0.02 Å along three axes. The other force constants began as the perfect supercell's in r²SCAN, with guessed springs for new bonds. Those that a local mode needs were then calculated, by further moves along it, until at least 95% of it lay along calculated moves. That analysis is by our own code. To compare methods, the screened hybrid HSE06 and the GGAs PBEsol and RPBE were each set to relax the defect in that cell, and to move it there along the highest of those modes, up to three (only the highest of a degenerate set), allowing for a small change in their shape. As a check, r²SCAN did the same in a larger cell, of 160 sites. All keep that one lattice. Each method's own would change its values. There is no dispersion term, spin–orbit coupling, temperature or zero-point expansion of the lattice.", "lab_check": "For modes of heavier atoms, r²SCAN passed a check against 45 measured lines in semiconductors, with none in an oxide. It found no mode for one. Its harmonic values of the rest were 2.0% off on average and 9% at worst, and its changes between defects in one host were 8% off, with the right sign in 269 of the 270 that were over 3%. HSE06 was about 2% off, and PBEsol and RPBE 3 to 4% too low. Over both H and heavier atoms, 45 isotope shifts were 4.6% off. Most of the measured lines were read in abstracts, reviews and tables, and no mode in a gap of the host's bands was among them.", "known_error": "In 95 defects in oxides, nitrides and other crystals with wide gaps, a cell of about twice this size changed local modes by 0.5% on average and 2.6% at most, but for one that relaxed otherwise. A 2×2×2 k-mesh changed those of about 120 defects by 0.2% on average and 3% at most. Harder PAW files at 950 eV changed 115 defects' modes by 0.5% on average and 7% at most. Moving every atom changed three defects' by at most 0.2%. A mode near a band's edge can count as local in one cell and not in another, and one can be missed if it's weakly localised, above all in a gap, or if it lies mostly on a displaced neighbour. Under 1,000 cm⁻¹ HSE06's values, which come from its forces, are now and then rough. ", "definitions": "A local mode here lies outside the perfect crystal's phonon bands (over 1% above their top, or in a gap and 2.5% clear of them), and has at least 30% of its kinetic energy on the light atoms and their neighbours. The defect's other atoms may have modes of their own, which are given apart, and only where they were calculated and lie over 2% above the bands. The point group is that of the atoms within about 3 Å of the defect, to 0.05 Å. Modes that it makes degenerate are given as one, at their mean, since the cell's shape and its k-points can split them, and can lower the point group too. Wavenumbers are harmonic unless they're called anharmonic, and are for each element's commonest isotope. Whether a mode shows in infrared absorption or Raman scattering isn't calculated. A light atom's force constants and own wavenumbers are with every other atom held, along its three principal axes, and aren't lines of a spectrum. Its quartiles are those of the wavenumbers among which its kinetic energy along that axis is shared once all atoms move. Inside the host's bands these are rough, since they rest mostly on the perfect crystal's force constants, and are no sharp lines. A small v is a vacancy.", "structure_in_r²SCAN": {"shape": "One Mg lies 0.82 Å from a 4-fold site of Si, with 4 C at 2.02 to 2.24 Å and 4 Si at 2.44 to 2.54 Å. One Si lies on a 4-fold site of C, with 3 Si at 2.19 to 2.20 Å and 1 Mg at 2.44 Å. Those two atoms are 2.44 Å apart.", "point_group": "C3v", "atoms_Å": {"Mg#1": "0.000 0.000 0.000", "C#2": "1.748 0.995 0.170", "C#3": "-1.750 0.995 0.177", "C#4": "-0.001 -2.015 0.189", "C#5": "-0.002 -0.012 -2.242", "Si#6": "-0.005 -0.028 2.436", "Si#7": "-1.633 0.927 -1.702", "Si#8": "1.630 0.929 -1.703", "Si#9": "-0.002 -1.885 -1.704", "Si#10": "-0.001 1.979 3.338"}, "largest_force_left_eV/Å": 0.008}, "electrons_in_r²SCAN": {"net_spin_μB": 0, "least_gap_within_one_spin_at_the_k_point_eV": 0.79, "energies_of_other_net_spins_above_it_unrelaxed_eV": {"2 μB": 0.56}}, "top_of_the_host's_phonon_bands_in_r²SCAN": "956 cm⁻¹, from the force constants of a perfect cell of 160 sites. Those lack the long-range field of the longest longitudinal optical waves, which may lie higher, or in a gap. Without that field a gap among the optical bands can also close, and a mode in it then isn't listed.", "local_modes": [{"r²SCAN_wavenumber_cm⁻¹": 691, "degeneracy": 2, "split_in_this_cell_into_cm⁻¹": [695, 687], "lies": "in the gap between the host's phonon bands, from 627 to 740 cm⁻¹", "motion": "It's mostly a motion of other atoms, with under a tenth of its kinetic energy on Mg#1.", "shares_of_its_kinetic_energy": {"C#5": 0.67, "Si#9": 0.04, "Si#8": 0.04, "Si#7": 0.04}, "by_method_cm⁻¹": {"r²SCAN": 695, "HSE06": 701, "PBEsol": 682, "RPBE": 689, "r²SCAN in the larger cell": 690}, "methods'_range_as_%_of_their_mean": 2.8}, {"r²SCAN_wavenumber_cm⁻¹": 643, "degeneracy": "unclear, as this calculation mixes a degenerate pair with a single mode beside it", "split_in_this_cell_into_cm⁻¹": [645, 642], "lies": "in the gap between the host's phonon bands, from 627 to 740 cm⁻¹", "motion": "It's mostly a motion of other atoms, with under a tenth of its kinetic energy on Mg#1.", "shares_of_its_kinetic_energy": {"C#2": 0.2, "C#4": 0.09, "Si#8": 0.07, "Si#6": 0.06, "Si#10": 0.05, "Si#9": 0.05, "Mg#1": 0.04, "C#3": 0.03, "Si#7": 0.03, "C#5": 0.03}, "isotopes_in_r²SCAN": [{"change": "²⁶Mg in place of ²⁴Mg at Mg#1", "no_value": "It then mixes with other modes, or no longer counts as local."}], "by_method_cm⁻¹": {"r²SCAN": 645, "HSE06": 647, "PBEsol": 632, "RPBE": 635, "r²SCAN in the larger cell": 638}, "methods'_range_as_%_of_their_mean": 2.4}], "light_atoms_in_r²SCAN": [{"atom": "Mg#1", "neighbours_Å": {"C#2": 2.018, "C#3": 2.021, "C#4": 2.024, "C#5": 2.242, "Si#6": 2.436, "Si#8": 2.534, "Si#7": 2.534, "Si#9": 2.541}, "principal_axes": [{"axis": "-0.99 -0.13 0.03", "force_constant_eV/Å²": 18.6, "own_wavenumber_cm⁻¹": 459, "quartiles_cm⁻¹": [240, 390, 590]}, {"axis": "-0.13 0.99 -0.11", "force_constant_eV/Å²": 18.0, "own_wavenumber_cm⁻¹": 452, "quartiles_cm⁻¹": [230, 380, 590]}, {"axis": "0.01 0.11 0.99", "force_constant_eV/Å²": 15.5, "own_wavenumber_cm⁻¹": 419, "quartiles_cm⁻¹": [210, 390, 520]}]}], "bonds_by_method_Å": {"mean from Mg#1 to C#2, C#3 and C#4": {"r²SCAN": 2.021, "HSE06": 2.018, "PBEsol": 2.022, "RPBE": 2.022, "r²SCAN in the larger cell": 2.023}}, "host_crystal": {"primitive_cell_Å": ["3.0779 0.0000 0.0000", "-1.5390 2.6655 0.0000", "0.0000 0.0000 10.0772"], "supercell_matrices": {"96 sites": [[4, 2, 0], [-2, 2, 0], [1, 2, 1]]}}, "run_times": ["r²SCAN relaxation, force constants and local modes, in VASP, in the small cell (96 atoms): 5,181 s on 16 vCPUs (AMD EPYC).", "HSE06 relaxation and displacements, in VASP, in the small cell (96 atoms): 648 s on 32 vCPUs (Intel Xeon).", "PBEsol relaxation and displacements, in VASP, in the small cell (96 atoms): 201 s on 16 vCPUs (AMD EPYC).", "RPBE relaxation and displacements, in VASP, in the small cell (96 atoms): 252 s on 16 vCPUs (Intel Xeon).", "r²SCAN relaxation and displacements, in VASP, in the main cell (160 atoms): 2,411 s on 16 vCPUs (AMD EPYC).", "r²SCAN single point at another spin, in VASP, in the small cell (96 atoms): 193 s on 16 vCPUs (AMD EPYC)."]}